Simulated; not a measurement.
{"formula": "Ba2Pt3AgSi4", "space_group": "P-4m2", "property": "orbital make-up of the electronic states", "method": {"name": "r²SCAN, with Löwdin's projections of the states", "program": "our DFT code", "known_error": "In our tests on 61 crystals, our DFT code and VASP agreed within 0.05 eV on a centre and 1 point on a share nine times in ten, but another choice of orbitals often changes a share by 10 to 60% of itself, and typically moves a centre by 0.1 eV, or by 0.3 for an early metal's d and 0.7 for a metal's p."}, "notes": ["Our DFT code projects the states on free atoms' orbitals, made orthogonal by Löwdin's method, and our own script averages over energy, so counts and shares are approximate.", "A shell's centre is the mean energy of the middle 80% of its filled states, over all its element's atoms, and its marks are the means around their 10% and 90% points. Its count includes its share of the bonds, so a formally empty shell has one too.", "Energies are from the Fermi level, and states are counted down to −12 eV, or −17 for Ba 5p and Si 3p. A shell may have gaps between its marks, so its centre is a mean and needn't be a level. Weight in a distant band can pull a mark far out, and the centre too.", "Densities of states are of both spins, and are converged to about 5%, except beside narrow peaks and in dips. Those at the Fermi level are averaged over about 0.1 eV, so beside a steep edge they take in its tail.", "The rest of the states lies in shells that aren't named, such as most elements' outer s, or in no orbital, as between the atoms. Most metals' empty p shells aren't projected on, so their neighbours' counts and shares take in part of that weight.", "The empty d shell of Ba is projected on for the shares, and not for the counts.", "The d shell of Ba is wide enough to take in part of the neighbours' states, so its weight at the Fermi level can be too high.", "These states are calculated without spin–orbit coupling, which would split Ba 5p and Pt 5d."], "structure": {"cell": {"a": 4.447, "c": 10.12}, "sites": [["Ba", "2g", 0, 0.5, 0.2542], ["Pt", "1a", 0, 0, 0], ["Pt", "2g", 0, 0.5, 0.614], ["Ag", "1b", 0.5, 0.5, 0], ["Si", "1c", 0.5, 0.5, 0.5], ["Si", "1d", 0, 0, 0.5], ["Si", "2g", 0, 0.5, 0.8701]], "relaxed_in": "r²SCAN", "starting_structure": "a guess, made by putting other elements into a known structure and scaling its cell"}, "values": {"filled_shells": {"Ba 5p": {"electrons_per_atom": 6.0, "centre_eV": -12.87, "lower_mark_eV": -13.2, "upper_mark_eV": -10.5}, "Pt 5d": {"electrons_per_atom": 9.0, "centre_eV": -3.73, "lower_mark_eV": -5.6, "upper_mark_eV": -1.9}, "Ag 4d": {"electrons_per_atom": 9.7, "centre_eV": -5.48, "lower_mark_eV": -6.4, "upper_mark_eV": -4.0}, "Si 3p": {"electrons_per_atom": 3.1, "centre_eV": -3.18, "lower_mark_eV": -7.1, "upper_mark_eV": -0.4}}, "states_at_the_fermi_level_per_eV_per_atom": 0.49, "mean_states_per_eV_per_atom_in_ranges_from_the_fermi_level": {"−1.5 to 0 eV": 0.54, "−0.3 to 0 eV": 0.52, "0 to 0.3 eV": 0.46, "0 to 1.5 eV": 0.37}, "shares_at_the_fermi_level_percent": {"Si 3p": 48, "Ba 5d": 21, "Pt 5d": 18, "Ag 4d": 2, "the rest": 11}, "states_at_the_fermi_level_per_eV_per_atom_of_its_element": {"Ba 5d": 0.52, "Pt 5d": 0.29, "Ag 4d": 0.12, "Si 3p": 0.58}}, "ground_state": {"method": "r²SCAN", "program": "our DFT code", "energy_above_hull_meV_per_atom": 149, "magnetic_order": "none"}, "notes_on_the_results": {"notes": ["Within 1.5 eV of the Fermi level the density of states, per eV and atom and averaged over about 0.1 eV, is highest (0.62) at −0.40 eV. It stays above half of that from −1.93 to +1.38 eV, which reaches beyond those 1.5 eV. Within 1.5 eV of the Fermi level it is lowest (0.26) at the upper end of that range."]}, "run_times": {"this_property": ["Our DFT code, r²SCAN single point with density of states, 2 runs (10 atoms, 256 k-points, 1,575-point k-mesh for the density of states): 27 to 28 s each on 16 vCPUs (AMD EPYC).", "Of these, the runs added for the analysis of the shells (methods run: r²SCAN) used 7.2 vCPU-minutes.", "Of these, the runs added for the analysis of the Fermi level (methods run: r²SCAN) used 7.5 vCPU-minutes.", "A calculation may also rest on runs that weren't added for it."]}}